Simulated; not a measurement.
{"material": "Pmc2₁ ScAlN₂(100) [wurtzite (11-20)] on P2₁2₁2₁ GeF₂(101)", "family": "junctions of semiconductors and insulators", "design": {"substrate": "GeF2", "film": "ScAlN2", "fit": 1}, "method": "One abrupt interface between two stoichiometric slabs in vacuum, at 0 K, with the film strained to the substrate. Indices are on the axes of each space group's standard setting. Each crystal was relaxed beforehand in r²SCAN+rVV10 in VASP. The learned potential PET-MAD ranked its faces and endings, and with D3 chose the arrangement, and but for magnetic metals and some other magnets set the film's thinning and inner displacements and each slab's far face, which DFT holds as they are. r²SCAN+rVV10 in our DFT code (PAW, 480 eV, dipole correction) relaxed up to 6 Å on each side of the interface, and the same atoms of each slab alone, for up to three pairs of endings. The values are those of the pair with the highest work of separation less the cost of its two cuts, which is the potential's less what the bare slabs gain in DFT. Band edges are those of the unstrained bulk crystals in HSE06, plus any spin–orbit shift from r²SCAN in VASP, lined up by the atoms' potentials in each slab's middle, and followed to the interface along any field there.", "check_against_measurements": {"summary": "The valence offsets were compared with published measurements on 103 pairs, whatever face was measured, and the conduction offsets on 40, many of them derived from measured gaps. They were 0.91 and 0.93 eV off (root mean square). Half of the valence offsets were within 0.38 eV, but 19 missed by over 1 eV, and the worst by 3.9 eV. Sorted afterwards, those with a face that is said to be made neutral by a partly filled plane, or with a warning of a field, did no better than predicting no change, and those with a gap of over 6 eV were about 1.2 eV off. The work and the dipole are unchecked. About a fifth of the library was added after this comparison: most of its magnets, ordered alloys and semimetals, every crystal of over 24 atoms, and those with Pr, Nd or a noble gas.", "properties": {"valence offset": {"bar": "missed, with a mean error in a change of 0.92 eV, against a bar of 0.35 and 1.76 for predicting no change", "least_change_taken_as_resolved": "0.95 eV"}, "conduction offset": {"bar": "missed, with a mean error in a change of 0.70 eV, against a bar of 0.35 and 1.42 for predicting no change", "least_change_taken_as_resolved": "0.95 eV"}}}, "warnings": ["Under this face, ScAlN₂'s ordered cell has planes with unlike shares of Sc and Al, where a random alloy's are alike. So its bare levels and the values belong to this ordering and ending, and needn't be the alloy's.", "ScAlN₂ is a small ordered cell, which stands for a crystal whose mixed atoms are usually disordered. Its gap and band edges may differ from a random one's by a few tenths of an eV.", "Nothing tests how far the two crystals would react in time, or whether this interface could be grown. Other faces, endings or oxygen contents can give very different values."], "caution": "Some of these results are doubtful; see the notes after them.", "substrate": {"formula": "GeF2", "space_group": "P2_12_12_1", "lattice_lengths_A": [4.41, 5.09, 7.952], "face": "(101)", "cells_in_the_ending": 1, "outer_planes_before_relaxing": "GeF, F at 0.5 Å, GeF at 1.0 Å, F₂ at 1.5 Å", "on_the_relaxed_bare_face": "each element's outermost atom lies at a depth of 0.0 Å for Ge and 0.3 Å for F", "hse06_gap_eV": 5.14, "r2scan_rvv10_gap_without_spin_orbit_coupling_eV": 4.42, "spin_orbit_coupling_included": true, "bare_ionisation_energy_eV": 7.22, "bare_electron_affinity_eV": 2.08}, "film": {"formula": "ScAlN2", "space_group": "Pmc2_1", "lattice_lengths_A": [3.322, 5.916, 4.934], "face": "(100)", "cells_in_the_ending": 1, "outer_planes_before_relaxing": "Sc₂N₂, Al₂N₂ at 1.7 Å", "on_the_relaxed_bare_face": "each element's outermost atom lies at a depth of 0.0 Å for Sc, 0.2 Å for N and 1.6 Å for Al", "note": "The lattice lengths are the unstrained crystal's, and the bare levels the strained film's.", "hse06_gap_eV": 4.21, "r2scan_rvv10_gap_without_spin_orbit_coupling_eV": 3.37, "spin_orbit_coupling_included": false, "bare_ionisation_energy_eV": 3.97, "bare_electron_affinity_eV": -0.24}, "fit": "3 cells of ScAlN₂(100) on 2 of GeF₂(101), with [001] along [010], in 92.6 Å² and 264 atoms; the film is strained by +3.2% and +2.5% in the plane and −2.0% along its normal", "values": {"valence_offset_eV": 1.97, "conduction_offset_eV": 1.04, "work_of_separation_J_per_m2": 1.44, "shortest_distance_across_A": 1.83, "interface_dipole_eV": -1.29, "alignment": "staggered (type II), with the lower conduction edge in GeF₂ and the higher valence edge in ScAlN₂"}, "standard_errors": {"valence_offset_eV": 1.14, "conduction_offset_eV": 1.14, "interface_dipole_eV": 0.29, "shortest_distance_across_A": 0.06}, "definitions": {"valence_offset_eV": "The film's valence edge less the substrate's.", "conduction_offset_eV": "The film's conduction edge less the substrate's.", "work_of_separation_J_per_m2": "The energy to part the interface into two relaxed slabs, with the film still strained.", "shortest_distance_across_A": "The shortest distance between an atom of the substrate and one of the film.", "interface_dipole_eV": "How far joining raises the film's levels against the substrate's, from where a common vacuum level puts them.", "standard_errors": "Rough allowances for tied endings, a field in a slab, charge in r²SCAN's bands or a semimetal's gap on the k-mesh. They aren't statistical, and leave out the method's own error."}, "search": ["the learned potential PET-MAD, with D3's dispersion, relaxed 32 placings of 2 pairs of endings, and has a work of separation of 1.58 J/m² for this one", "GeF₂ ends, before relaxing and in one cell of its face, in GeF, F at 0.5 Å, GeF at 1.0 Å, F₂ at 1.5 Å", "ScAlN₂ ends, before relaxing and in one cell of its face, in Sc₂N₂, Al₂N₂ at 1.7 Å", "ScAlN₂'s indices are on its ordered cell's axes, and its (100) is the (11-20) face of its parent wurtzite"], "other_endings": ["in the same DFT with ScAlN₂ ending in Al₂N₂, Sc₂N₂ at 1.7 Å, which ranks 0.00 J/m² behind: valence offset −0.32 eV, conduction offset −1.25 eV, dipole −0.70 eV and work of separation 1.44 J/m², with a bare ionisation energy of 6.84 eV for ScAlN₂ and Al–F nearest across (its joined cell's furthest atom, of F, moved 2.88 Å; less sure, for states deep in a bare slab's gap, a rearranged joined cell and the start of a reaction or of mixing)", "another pair of endings ties with the first, in this ranking or in the potential's alone, so its values could have come first"], "bonding": "shortest distance across 1.83 Å (N–Ge, the film's atom first); contacts within 1.17 times their covalent radii and 0.7 Å of both atoms' shortest: N–Ge 2.2 per nm² at 1.83–1.85 Å, Sc–F 8.6 per nm² at 2.07–2.63 Å", "structure": {"cell_A": [[5.09, 0.0, 0.0], [0.0, 18.186, 0.0], [0.0, 0.0, 53.76]], "symbols": "Ge F F Ge F F F F Ge F F Ge Ge F F Ge F F F F Ge F F Ge Ge F F Ge F F F F Ge F F Ge Ge F F Ge F F F F Ge F F Ge Ge F F Ge F F F F Ge F F Ge Ge F F Ge F F F F Ge F F Ge Ge F F Ge F F F F Ge F F Ge Ge F F Ge F F F F Ge F F Ge Ge F F Ge F F F F Ge F F Ge Ge F F Ge F F F F Ge F F Ge Al Al N N Sc Sc N N Al Al N N Sc Sc N N Al Al N N Sc Sc N N Al Al N N Sc Sc N N Al Al N N Sc Sc N N Al Al N N Sc Sc N N Al Al N N Sc Sc N N Al Al N N Sc Sc N N Al Al N N Sc Sc N N Al Al N N Sc Sc N N Al Al N N Sc Sc N N Al Al N N Sc Sc N N Al Al N N Sc Sc N N Al Al N N Sc Sc N N Al Al N N Sc Sc N N Al Al N N Sc Sc N N Al Al N N Sc Sc N N Al Al N N Sc Sc N N", "substrate_atoms": 120, "positions_from_the_learned_potential_A": [[0.01, 3.52, 7.39], [4.62, 0.71, 7.65], [0.48, 5.23, 7.8], [2.62, 6.54, 8.28], [1.38, 7.96, 8.3], [1.41, 2.87, 8.5], [3.95, 3.51, 8.99], [3.94, 7.74, 9.21], [0.08, 0.15, 9.24], [2.95, 1.25, 9.95], [2.13, 6.02, 9.95], [2.57, 2.97, 10.27], [0.0, 5.76, 11.39], [4.62, 2.81, 11.62], [0.43, 7.47, 11.86], [2.53, 8.63, 12.34], [1.37, 1.02, 12.42], [1.2, 5.09, 12.7], [3.74, 5.88, 12.98], [3.9, 0.85, 13.25], [5.05, 2.35, 13.35], [3.02, 3.44, 13.77], [2.07, 8.16, 14.08], [2.58, 5.17, 14.31], [0.04, 7.94, 15.23], [4.62, 4.95, 15.45], [0.47, 0.58, 15.77], [2.51, 1.67, 16.19], [1.35, 3.17, 16.29], [1.2, 7.23, 16.56], [3.74, 8.02, 16.84], [3.9, 2.99, 17.1], [5.05, 4.49, 17.2], [3.02, 5.58, 17.63], [2.07, 1.2, 17.94], [2.58, 7.3, 18.16], [0.04, 0.99, 19.09], [4.62, 7.09, 19.31], [0.47, 2.71, 19.62], [2.51, 3.8, 20.05], [1.35, 5.31, 20.15], [1.2, 0.28, 20.42], [3.73, 1.08, 20.9], [3.87, 5.14, 20.97], [5.07, 6.58, 21.04], [2.93, 7.77, 21.66], [1.92, 3.43, 21.81], [2.44, 0.36, 22.04], [1.76, 3.03, 23.85], [3.43, 0.0, 24.37], [1.81, 5.04, 24.17], [3.23, 6.24, 24.68], [1.92, 7.58, 24.63], [3.54, 3.07, 23.84], [4.56, 2.78, 26.62], [0.08, 8.54, 26.53], [1.13, 9.41, 25.19], [2.71, 0.88, 26.98], [2.73, 5.96, 26.49], [2.55, 2.76, 26.78], [0.01, 12.62, 7.39], [4.62, 9.8, 7.65], [0.48, 14.32, 7.8], [2.62, 15.63, 8.28], [1.38, 17.06, 8.3], [1.41, 11.96, 8.5], [3.95, 12.6, 8.99], [3.94, 16.83, 9.21], [0.08, 9.24, 9.24], [2.95, 10.34, 9.95], [2.13, 15.11, 9.95], [2.57, 12.06, 10.27], [0.0, 14.86, 11.39], [4.62, 11.9, 11.62], [0.43, 16.56, 11.86], [2.53, 17.72, 12.34], [1.37, 10.11, 12.42], [1.2, 14.18, 12.7], [3.74, 14.97, 12.98], [3.9, 9.94, 13.25], [5.05, 11.44, 13.35], [3.02, 12.53, 13.77], [2.07, 17.25, 14.08], [2.58, 14.26, 14.31], [0.04, 17.03, 15.23], [4.62, 14.04, 15.45], [0.47, 9.67, 15.77], [2.51, 10.76, 16.19], [1.35, 12.26, 16.29], [1.2, 16.32, 16.56], [3.74, 17.11, 16.84], [3.9, 12.08, 17.1], [5.05, 13.58, 17.2], [3.02, 14.67, 17.63], [2.07, 10.3, 17.94], [2.58, 16.4, 18.16], [0.04, 10.08, 19.09], [4.62, 16.18, 19.31], [0.47, 11.81, 19.62], [2.51, 12.9, 20.05], [1.35, 14.4, 20.15], [1.2, 9.37, 20.42], [3.74, 10.14, 20.84], [3.95, 14.24, 21.06], [0.03, 15.68, 21.04], [2.96, 16.88, 21.65], [2.1, 12.38, 21.71], [2.45, 9.49, 22.0], [4.47, 12.31, 23.77], [4.88, 9.1, 24.02], [0.12, 13.99, 24.43], [1.69, 15.26, 24.82], [0.49, 16.66, 24.34], [4.81, 11.54, 25.63], [2.86, 12.7, 24.39], [3.68, 16.66, 26.44], [4.7, 18.03, 25.66], [1.86, 12.56, 26.93], [1.02, 15.42, 26.53], [5.01, 12.72, 27.3], [4.58, 0.56, 46.07], [2.03, 2.01, 46.06], [2.82, 0.43, 46.36], [0.28, 2.13, 46.37], [2.21, 17.46, 44.83], [4.75, 3.29, 44.83], [0.05, 17.55, 44.74], [2.6, 3.2, 44.74], [4.67, 0.33, 43.11], [2.12, 2.23, 43.11], [2.76, 0.44, 43.17], [0.22, 2.13, 43.17], [2.19, 17.49, 41.53], [4.74, 3.26, 41.53], [0.03, 17.53, 41.53], [2.57, 3.21, 41.53], [4.66, 0.33, 39.9], [2.12, 2.23, 39.9], [2.76, 0.44, 39.9], [0.22, 2.12, 39.9], [2.19, 17.49, 38.27], [4.74, 3.26, 38.27], [0.03, 17.53, 38.27], [2.57, 3.21, 38.27], [4.66, 0.33, 36.65], [2.12, 2.23, 36.65], [2.76, 0.44, 36.65], [0.22, 2.12, 36.65], [2.19, 17.49, 35.02], [4.74, 3.26, 35.02], [0.03, 17.53, 35.02], [2.57, 3.21, 35.02], [4.66, 0.33, 33.39], [2.12, 2.23, 33.39], [2.76, 0.44, 33.39], [0.22, 2.12, 33.39], [2.23, 17.47, 31.7], [4.76, 3.28, 31.78], [0.05, 17.55, 31.81], [2.59, 3.24, 31.77], [4.74, 0.33, 30.16], [2.16, 2.24, 30.18], [2.84, 0.52, 30.1], [0.27, 2.16, 30.12], [2.29, 17.49, 28.45], [4.86, 3.38, 28.56], [0.27, 17.47, 28.76], [2.59, 3.33, 28.54], [4.58, 12.68, 46.07], [2.03, 14.13, 46.06], [2.82, 12.55, 46.36], [0.28, 14.26, 46.37], [2.21, 11.4, 44.83], [4.75, 15.42, 44.83], [0.05, 11.49, 44.74], [2.6, 15.32, 44.74], [4.67, 12.46, 43.11], [2.12, 14.35, 43.11], [2.76, 12.56, 43.17], [0.22, 14.25, 43.17], [2.19, 11.42, 41.53], [4.74, 15.39, 41.53], [0.03, 11.47, 41.53], [2.57, 15.34, 41.53], [4.66, 12.45, 39.9], [2.12, 14.36, 39.9], [2.76, 12.56, 39.9], [0.22, 14.25, 39.9], [2.19, 11.42, 38.27], [4.74, 15.39, 38.27], [0.03, 11.47, 38.27], [2.57, 15.34, 38.27], [4.66, 12.45, 36.65], [2.12, 14.36, 36.65], [2.76, 12.56, 36.65], [0.22, 14.25, 36.65], [2.19, 11.42, 35.02], [4.74, 15.39, 35.02], [0.03, 11.47, 35.02], [2.57, 15.34, 35.02], [4.66, 12.45, 33.39], [2.12, 14.36, 33.39], [2.76, 12.56, 33.39], [0.22, 14.25, 33.39], [2.21, 11.42, 31.78], [4.74, 15.4, 31.69], [0.05, 11.47, 31.78], [2.6, 15.32, 31.86], [4.7, 12.49, 30.23], [2.19, 14.42, 30.19], [2.81, 12.57, 30.13], [0.3, 14.21, 30.02], [2.28, 11.37, 28.56], [4.78, 15.58, 28.4], [0.03, 11.4, 28.59], [2.86, 15.64, 28.99], [4.58, 6.62, 46.07], [2.03, 8.07, 46.06], [2.82, 6.49, 46.36], [0.28, 8.2, 46.37], [2.21, 5.33, 44.83], [4.75, 9.35, 44.83], [0.05, 5.43, 44.74], [2.6, 9.26, 44.74], [4.67, 6.4, 43.11], [2.12, 8.29, 43.11], [2.76, 6.5, 43.17], [0.22, 8.19, 43.17], [2.19, 5.36, 41.53], [4.74, 9.32, 41.53], [0.03, 5.41, 41.53], [2.57, 9.28, 41.53], [4.66, 6.39, 39.9], [2.12, 8.3, 39.9], [2.76, 6.5, 39.9], [0.22, 8.19, 39.9], [2.19, 5.36, 38.27], [4.74, 9.32, 38.27], [0.03, 5.41, 38.27], [2.57, 9.28, 38.27], [4.66, 6.39, 36.65], [2.12, 8.3, 36.65], [2.76, 6.5, 36.65], [0.22, 8.19, 36.65], [2.19, 5.36, 35.02], [4.74, 9.32, 35.02], [0.03, 5.41, 35.02], [2.57, 9.28, 35.02], [4.66, 6.39, 33.39], [2.12, 8.3, 33.39], [2.76, 6.5, 33.39], [0.22, 8.19, 33.39], [2.2, 5.38, 31.75], [4.75, 9.32, 31.76], [0.04, 5.43, 31.82], [2.59, 9.28, 31.81], [4.71, 6.39, 30.19], [2.16, 8.35, 30.17], [2.81, 6.55, 30.1], [0.25, 8.2, 30.08], [2.17, 5.5, 28.47], [4.7, 9.26, 28.45], [0.2, 5.31, 28.77], [2.7, 9.42, 28.73]], "relaxed_positions_A": [[0.01, 3.52, 7.39], [4.62, 0.71, 7.65], [0.48, 5.23, 7.8], [2.62, 6.54, 8.28], [1.38, 7.96, 8.3], [1.41, 2.87, 8.5], [3.95, 3.51, 8.99], [3.94, 7.74, 9.21], [0.08, 0.15, 9.24], [2.95, 1.25, 9.95], [2.13, 6.02, 9.95], [2.57, 2.97, 10.27], [0.0, 5.76, 11.39], [4.62, 2.81, 11.62], [0.43, 7.47, 11.86], [2.53, 8.63, 12.34], [1.37, 1.02, 12.42], [1.2, 5.09, 12.7], [3.74, 5.88, 12.98], [3.9, 0.85, 13.25], [5.05, 2.35, 13.35], [3.02, 3.44, 13.77], [2.07, 8.16, 14.08], [2.58, 5.17, 14.31], [0.04, 7.94, 15.23], [4.62, 4.95, 15.45], [0.47, 0.58, 15.77], [2.51, 1.67, 16.19], [1.35, 3.17, 16.29], [1.2, 7.23, 16.56], [3.74, 8.02, 16.84], [3.9, 2.99, 17.1], [5.05, 4.49, 17.2], [3.02, 5.58, 17.63], [2.07, 1.2, 17.94], [2.58, 7.3, 18.16], [0.04, 0.99, 19.09], [4.62, 7.09, 19.31], [0.47, 2.71, 19.62], [2.51, 3.8, 20.05], [1.35, 5.31, 20.15], [1.2, 0.28, 20.42], [3.78, 1.07, 20.81], [3.88, 5.15, 20.99], [5.08, 6.56, 21.04], [3.0, 7.79, 21.56], [2.01, 3.38, 21.74], [2.5, 0.38, 22.01], [1.87, 2.92, 24.02], [3.51, 0.06, 24.27], [1.74, 4.93, 24.18], [3.12, 6.21, 24.59], [1.79, 7.5, 24.49], [3.63, 3.11, 23.83], [4.55, 2.79, 26.53], [0.05, 8.69, 26.42], [1.14, 9.5, 25.08], [2.73, 0.89, 26.91], [2.69, 5.98, 26.41], [2.59, 2.74, 26.73], [0.01, 12.62, 7.39], [4.62, 9.8, 7.65], [0.48, 14.32, 7.8], [2.62, 15.63, 8.28], [1.38, 17.06, 8.3], [1.41, 11.96, 8.5], [3.95, 12.6, 8.99], [3.94, 16.83, 9.21], [0.08, 9.24, 9.24], [2.95, 10.34, 9.95], [2.13, 15.11, 9.95], [2.57, 12.06, 10.27], [0.0, 14.86, 11.39], [4.62, 11.9, 11.62], [0.43, 16.56, 11.86], [2.53, 17.72, 12.34], [1.37, 10.11, 12.42], [1.2, 14.18, 12.7], [3.74, 14.97, 12.98], [3.9, 9.94, 13.25], [5.05, 11.44, 13.35], [3.02, 12.53, 13.77], [2.07, 17.25, 14.08], [2.58, 14.26, 14.31], [0.04, 17.03, 15.23], [4.62, 14.04, 15.45], [0.47, 9.67, 15.77], [2.51, 10.76, 16.19], [1.35, 12.26, 16.29], [1.2, 16.32, 16.56], [3.74, 17.11, 16.84], [3.9, 12.08, 17.1], [5.05, 13.58, 17.2], [3.02, 14.67, 17.63], [2.07, 10.3, 17.94], [2.58, 16.4, 18.16], [0.04, 10.08, 19.09], [4.62, 16.18, 19.31], [0.47, 11.81, 19.62], [2.51, 12.9, 20.05], [1.35, 14.4, 20.15], [1.2, 9.37, 20.42], [3.76, 10.15, 20.73], [3.89, 14.25, 21.04], [-0.02, 15.68, 21.05], [3.02, 16.88, 21.59], [2.12, 12.36, 21.71], [2.52, 9.5, 21.96], [4.53, 12.26, 23.71], [4.92, 9.21, 23.87], [0.15, 13.96, 24.38], [1.69, 15.19, 24.77], [0.51, 16.61, 24.26], [4.96, 11.46, 25.47], [2.92, 12.61, 24.36], [3.66, 16.66, 26.32], [4.75, 17.99, 25.6], [1.89, 12.61, 26.88], [1.0, 15.44, 26.46], [5.07, 12.78, 27.31], [4.59, 0.57, 46.0], [2.05, 2.02, 46.0], [2.84, 0.44, 46.3], [0.29, 2.15, 46.3], [2.22, 17.47, 44.77], [4.77, 3.31, 44.77], [0.07, 17.57, 44.68], [2.61, 3.21, 44.68], [4.68, 0.35, 43.05], [2.14, 2.24, 43.05], [2.78, 0.45, 43.1], [0.23, 2.14, 43.1], [2.21, 17.5, 41.46], [4.75, 3.28, 41.46], [0.04, 17.55, 41.46], [2.59, 3.23, 41.46], [4.68, 0.34, 39.84], [2.13, 2.25, 39.84], [2.78, 0.46, 39.84], [0.23, 2.14, 39.84], [2.21, 17.5, 38.21], [4.75, 3.28, 38.21], [0.04, 17.55, 38.21], [2.59, 3.23, 38.21], [4.68, 0.34, 36.58], [2.13, 2.25, 36.58], [2.78, 0.46, 36.58], [0.23, 2.14, 36.58], [2.21, 17.5, 34.96], [4.75, 3.28, 34.96], [0.04, 17.55, 34.96], [2.59, 3.23, 34.96], [4.68, 0.34, 33.33], [2.13, 2.25, 33.33], [2.78, 0.46, 33.33], [0.23, 2.14, 33.33], [2.26, 17.48, 31.64], [4.79, 3.3, 31.71], [0.07, 17.55, 31.74], [2.61, 3.26, 31.71], [4.74, 0.33, 30.09], [2.17, 2.24, 30.14], [2.85, 0.53, 30.05], [0.28, 2.17, 30.06], [2.29, 17.52, 28.39], [4.9, 3.37, 28.49], [0.26, 17.52, 28.64], [2.61, 3.33, 28.47], [4.59, 12.7, 46.0], [2.05, 14.15, 46.0], [2.84, 12.57, 46.3], [0.29, 14.27, 46.3], [2.22, 11.41, 44.77], [4.77, 15.43, 44.77], [0.07, 11.51, 44.68], [2.61, 15.34, 44.68], [4.68, 12.47, 43.05], [2.14, 14.37, 43.05], [2.78, 12.58, 43.1], [0.23, 14.27, 43.1], [2.21, 11.44, 41.46], [4.75, 15.4, 41.46], [0.04, 11.49, 41.46], [2.59, 15.35, 41.46], [4.68, 12.47, 39.84], [2.13, 14.37, 39.84], [2.78, 12.58, 39.84], [0.23, 14.26, 39.84], [2.21, 11.44, 38.21], [4.75, 15.4, 38.21], [0.04, 11.49, 38.21], [2.59, 15.35, 38.21], [4.68, 12.47, 36.58], [2.13, 14.37, 36.58], [2.78, 12.58, 36.58], [0.23, 14.26, 36.58], [2.21, 11.44, 34.96], [4.75, 15.4, 34.96], [0.04, 11.49, 34.96], [2.59, 15.35, 34.96], [4.68, 12.47, 33.33], [2.13, 14.37, 33.33], [2.78, 12.58, 33.33], [0.23, 14.26, 33.33], [2.24, 11.44, 31.71], [4.78, 15.41, 31.63], [0.07, 11.48, 31.73], [2.62, 15.33, 31.78], [4.71, 12.5, 30.18], [2.2, 14.45, 30.1], [2.82, 12.59, 30.06], [0.31, 14.23, 29.94], [2.32, 11.4, 28.49], [4.78, 15.6, 28.33], [0.08, 11.41, 28.55], [2.84, 15.65, 28.87], [4.59, 6.63, 46.0], [2.05, 8.09, 46.0], [2.84, 6.51, 46.3], [0.29, 8.21, 46.3], [2.22, 5.35, 44.77], [4.77, 9.37, 44.77], [0.07, 5.44, 44.68], [2.61, 9.28, 44.68], [4.68, 6.41, 43.05], [2.14, 8.31, 43.05], [2.78, 6.52, 43.1], [0.23, 8.2, 43.1], [2.21, 5.38, 41.46], [4.75, 9.34, 41.46], [0.04, 5.43, 41.46], [2.59, 9.29, 41.46], [4.68, 6.41, 39.84], [2.13, 8.31, 39.84], [2.78, 6.52, 39.84], [0.23, 8.2, 39.84], [2.21, 5.38, 38.21], [4.75, 9.34, 38.21], [0.04, 5.43, 38.21], [2.59, 9.29, 38.21], [4.68, 6.41, 36.58], [2.13, 8.31, 36.58], [2.78, 6.52, 36.58], [0.23, 8.2, 36.58], [2.21, 5.38, 34.96], [4.75, 9.34, 34.96], [0.04, 5.43, 34.96], [2.59, 9.29, 34.96], [4.68, 6.41, 33.33], [2.13, 8.31, 33.33], [2.78, 6.52, 33.33], [0.23, 8.2, 33.33], [2.22, 5.4, 31.69], [4.77, 9.33, 31.69], [0.07, 5.45, 31.75], [2.61, 9.29, 31.75], [4.73, 6.4, 30.13], [2.18, 8.36, 30.11], [2.83, 6.56, 30.03], [0.28, 8.2, 30.02], [2.19, 5.51, 28.4], [4.74, 9.29, 28.39], [0.22, 5.3, 28.72], [2.75, 9.44, 28.68]], "largest_force_eV_per_A": 0.062}, "notes_on_the_results": {"warnings": ["Alone, the slab of ScAlN₂ has states deep in its gap, as a face that isn't fully reconstructed does. Its bare levels, the dipole and the work may therefore be far from a real surface's, and so may the line-up where the crystals hardly bond.", "The joined cell has rearranged, moving an atom of F in GeF₂ by 3.3 Å, and another search could end elsewhere.", "The crystals have begun to react or mix, and the values include that. These atoms have lost at least half of their shortest bonds to their own crystal, and are bonded to the other: 3 F of GeF₂ (from Ge to Sc)."]}, "run_times": ["structure search with the learned potential PET-MAD and D3 (264 atoms): 910 s on 16 vCPUs (AMD EPYC).", "r²SCAN+rVV10 potentials and edges of a bulk crystal in our DFT code, 2 runs (8 to 12 atoms): 4 to 6 s each on 16 vCPUs (AMD EPYC).", "HSE06 band edges of a bulk crystal in our DFT code, 2 runs (8 to 12 atoms): 5 to 11 s each on 16 vCPUs (AMD EPYC).", "r²SCAN+rVV10 relaxation of a slab in our DFT code, 6 runs (120 to 264 atoms): 148 to 4,136 s each on 16 vCPUs (Intel Xeon).", "r²SCAN+rVV10 single point of a slab in our DFT code, 5 runs (120 to 264 atoms): 67 to 710 s each on 16 vCPUs (Intel Xeon)."]}